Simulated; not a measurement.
{"material": "P4/mmm CoPt(001) on P6₃mc InN(11-20)", "family": "metals on semiconductors and insulators", "design": {"substrate": "InN", "film": "CoPt", "fit": 1}, "method": "One abrupt interface between two stoichiometric slabs in vacuum, at 0 K, with the film strained to the substrate. Indices are on the axes of each space group's standard setting. Each crystal was relaxed beforehand in r²SCAN+rVV10 in VASP. The learned potential PET-MAD ranked its faces and endings, and with D3 chose the arrangement, and but for magnetic metals and some other magnets set the film's thinning and inner displacements and each slab's far face, which DFT holds as they are. r²SCAN+rVV10 in our DFT code (PAW, 480 eV, dipole correction) relaxed up to 6 Å on each side of the interface, and the same atoms of each slab alone, for up to three pairs of endings. The values are those of the pair with the highest work of separation less the cost of its two cuts, which is the potential's less what the bare slabs gain in DFT. Band edges are those of the unstrained bulk crystals in HSE06, plus any spin–orbit shift from r²SCAN in VASP, lined up by the atoms' potentials in each slab's middle, and followed to the interface along any field there.", "check_against_measurements": {"summary": "The barriers were compared with published measurements on 249 pairs, whatever face was measured and with a pair's two barriers related by its measured gap, and were 0.45 eV off for electrons and 0.53 for holes (root mean square), with the largest misses on wide gaps. Their differences between two substrates under one metal beat predicting none, though for electrons only narrowly without the gaps of over 5 eV, but those between two metals on one substrate didn't: they were 0.44 eV off against 0.38, though 70% of those measured at 0.2 eV or more had the right sign. The works were compared with those of 62 pairs, mostly from liquid drops on ceramics or glass and then raised by 28% (the median by which the solid metals' calculated surface energies exceed their liquids' measured surface tensions), and were 0.76 J/m² too high on average, most of all on nitrides, SiC and diamond, and their differences were worse than predicting none (1.04 against 0.54 J/m²). The dipole is unchecked. Where two metals' barriers were calculated to differ by 0.65 eV or more, the measured difference was typically a third of that, so a ranking of metals is the calculation's, and may not hold in real contacts. The 25 electron barriers that were calculated at 0.6 eV or less, with 1.5 eV or more for holes, were 0.5 eV too low on average. About a fifth of the library was added after this comparison: most of its magnets, ordered alloys and semimetals, every crystal of over 24 atoms, and those with Pr, Nd or a noble gas. Eleven electron barriers with those metals, seven of them Cr's, were then 0.77 eV off, or 0.43 without Cr on BN, which was 2.2 eV too low. Three more were stopped unfinished.", "properties": {"electron barrier": {"bar": "missed, with an error in a change of substrate of 0.63 eV, against a bar of 0.40 and 1.31 for predicting no change", "least_change_taken_as_resolved": "0.65 eV"}, "hole barrier": {"bar": "missed, with an error in a change of substrate of 0.80 eV, against a bar of 0.40 and 1.71 for predicting no change", "least_change_taken_as_resolved": "0.8 eV"}}, "failed": {"a barrier's change between two metals on one substrate": "an error of 0.44 eV, against a bar of 0.40 and 0.38 for predicting no change", "work of separation": "an error in a change of 1.04 J/m², against a bar of 0.45 and 0.54 for predicting no change"}}, "known_limit": "Against measurements of liquid metals on crystals with a gap, this method's works of separation did worse than predicting no change. They are those of ideal, clean faces, and can be many times the measured ones, above all on diamond, SiC and nitrides.", "warnings": ["Nothing tests how far the two crystals would react in time, or whether this interface could be grown. Other faces, endings or oxygen contents can give very different values."], "caution": "Some of these results are doubtful; see the notes after them.", "substrate": {"formula": "InN", "space_group": "P6_3mc", "lattice_lengths_A": [3.54, 3.54, 5.723], "face": "(11-20)", "cells_in_the_ending": 1, "outer_planes_before_relaxing": "In₂N₂, In₂N₂ at 1.8 Å", "on_the_relaxed_bare_face": "each element's outermost atom lies at a depth of 0.0 Å for N and 0.2 Å for In", "hse06_gap_eV": 0.68, "r2scan_rvv10_gap_without_spin_orbit_coupling_eV": 0.04, "spin_orbit_coupling_included": true, "bare_ionisation_energy_eV": 5.95, "bare_electron_affinity_eV": 5.27}, "film": {"formula": "CoPt", "space_group": "P4/mmm", "lattice_lengths_A": [2.672, 2.672, 3.711], "face": "(001)", "cells_in_the_ending": 1, "outer_planes_before_relaxing": "Co, Pt at 1.9 Å", "on_the_relaxed_bare_face": "each element's outermost atom lies at a depth of 0.0 Å for Co and 1.8 Å for Pt", "note": "The lattice lengths are the unstrained crystal's, and the bare levels the strained film's.", "bare_work_function_eV": 4.51}, "fit": "5 cells of CoPt(001) on 1 of InN(11-20), with [2-10] along [0001], in 35.1 Å² and 92 atoms; the film is strained by +2.6% and −4.2% in the plane and +0.9% along its normal", "values": {"electron_barrier_eV": -0.65, "hole_barrier_eV": 1.33, "work_of_separation_J_per_m2": 2.65, "shortest_distance_across_A": 1.86, "interface_dipole_eV": -0.11}, "standard_errors": {"electron_barrier_eV": 0.65, "hole_barrier_eV": 0.65, "interface_dipole_eV": 0.65}, "definitions": {"electron_barrier_eV": "The substrate's conduction edge less the Fermi level.", "hole_barrier_eV": "The Fermi level less the substrate's valence edge.", "work_of_separation_J_per_m2": "The energy to part the interface into two relaxed slabs, with the film still strained.", "shortest_distance_across_A": "The shortest distance between an atom of the substrate and one of the film.", "interface_dipole_eV": "How far joining raises the film's levels against the substrate's, from where a common vacuum level puts them.", "standard_errors": "Rough allowances for tied endings, a field in a slab, charge in r²SCAN's bands or a semimetal's gap on the k-mesh. They aren't statistical, and leave out the method's own error."}, "search": ["the learned potential PET-MAD, with D3's dispersion, relaxed 32 placings of 2 pairs of endings, and has a work of separation of 3.25 J/m² for this one", "InN ends, before relaxing and in one cell of its face, in In₂N₂, In₂N₂ at 1.8 Å", "CoPt ends, before relaxing and in one cell of its face, in Co, Pt at 1.9 Å", "the potential has no spin, and was given Ni in place of Co", "in the search, ferromagnetic CoPt kept its bulk's structure throughout"], "other_endings": ["in the same DFT with CoPt ending in Pt, Co at 1.9 Å, which ranks 0.52 J/m² behind: electron barrier −0.52 eV, hole barrier 1.21 eV, dipole +0.50 eV and work of separation 2.07 J/m², with a bare work function of 5.25 eV for CoPt and Pt–N nearest across (its joined cell's furthest atom, of Pt, moved 0.21 Å; less sure, for charge in r²SCAN's own bands and a negative barrier)"], "bonding": "shortest distance across 1.86 Å (Co–N, the film's atom first); contacts within 1.17 times their covalent radii and 0.7 Å of both atoms' shortest: Co–N 11.4 per nm² at 1.86–2.06 Å, Co–In 11.4 per nm² at 2.58–2.68 Å", "structure": {"cell_A": [[5.723, 0.0, 0.0], [0.0, 6.132, 0.0], [0.0, 0.0, 50.4]], "symbols": "In In N N In In N N In In N N In In N N In In N N In In N N In In N N In In N N In In N N In In N N In In N N In In N N In In N N Pt Co Pt Co Pt Co Pt Co Pt Co Pt Co Pt Co Pt Co Pt Co Pt Co Pt Co Pt Co Pt Co Pt Co Pt Co Pt Co Pt Co Pt Co Pt Co Pt Co", "substrate_atoms": 52, "positions_from_the_learned_potential_A": [[5.6, 3.88, 7.35], [2.74, 2.25, 7.35], [3.57, 4.13, 7.1], [0.71, 2.0, 7.1], [0.01, 0.99, 8.85], [2.87, 5.14, 8.85], [3.57, 1.03, 8.89], [0.71, 5.1, 8.89], [0.0, 4.08, 10.69], [2.87, 2.05, 10.69], [3.56, 4.1, 10.65], [0.7, 2.03, 10.65], [0.01, 1.02, 12.43], [2.87, 5.11, 12.43], [3.57, 1.02, 12.43], [0.7, 5.11, 12.43], [0.01, 4.09, 14.2], [2.87, 2.04, 14.2], [3.57, 4.09, 14.2], [0.7, 2.04, 14.2], [0.01, 1.02, 15.97], [2.87, 5.11, 15.97], [3.57, 1.02, 15.97], [0.7, 5.11, 15.97], [0.01, 4.09, 17.74], [2.87, 2.04, 17.74], [3.57, 4.09, 17.74], [0.7, 2.04, 17.74], [0.01, 1.02, 19.51], [2.87, 5.11, 19.51], [3.57, 1.02, 19.51], [0.7, 5.11, 19.51], [0.01, 4.09, 21.28], [2.87, 2.04, 21.28], [3.57, 4.09, 21.28], [0.7, 2.04, 21.28], [0.01, 1.02, 23.05], [2.87, 5.11, 23.05], [3.57, 1.02, 23.05], [0.7, 5.11, 23.05], [5.72, 4.09, 24.79], [2.87, 2.05, 24.8], [3.56, 4.09, 24.85], [0.7, 2.05, 24.83], [0.0, 1.03, 26.63], [2.87, 5.09, 26.64], [3.56, 0.99, 26.56], [0.7, 5.13, 26.57], [0.07, 3.73, 28.1], [2.79, 1.95, 28.31], [3.62, 3.99, 28.34], [0.46, 0.73, 29.97], [2.79, 2.05, 43.3], [3.37, 3.89, 41.43], [2.79, 2.05, 39.56], [3.37, 3.89, 37.69], [2.79, 2.05, 35.82], [3.37, 3.89, 33.95], [2.79, 2.05, 32.07], [3.37, 3.89, 30.2], [3.94, 5.73, 43.3], [4.51, 1.44, 41.43], [3.94, 5.73, 39.56], [4.51, 1.44, 37.69], [3.94, 5.73, 35.82], [4.51, 1.44, 33.95], [3.94, 5.73, 32.07], [4.51, 1.44, 30.2], [0.51, 0.82, 43.3], [1.08, 2.66, 41.43], [0.51, 0.82, 39.56], [1.08, 2.66, 37.69], [0.51, 0.82, 35.82], [1.08, 2.66, 33.95], [0.51, 0.82, 32.07], [1.08, 2.66, 30.2], [1.65, 4.5, 43.3], [2.22, 0.21, 41.43], [1.65, 4.5, 39.56], [2.22, 0.21, 37.69], [1.65, 4.5, 35.82], [2.22, 0.21, 33.95], [1.65, 4.5, 32.07], [2.22, 0.21, 30.2], [5.08, 3.28, 43.3], [5.66, 5.12, 41.43], [5.08, 3.28, 39.56], [5.66, 5.12, 37.69], [5.08, 3.28, 35.82], [5.66, 5.12, 33.95], [5.08, 3.28, 32.07], [5.66, 5.12, 30.2]], "relaxed_positions_A": [[5.6, 3.88, 7.35], [2.74, 2.25, 7.35], [3.57, 4.13, 7.1], [0.71, 2.0, 7.1], [0.01, 0.99, 8.85], [2.87, 5.14, 8.85], [3.57, 1.03, 8.89], [0.71, 5.1, 8.89], [0.0, 4.08, 10.69], [2.87, 2.05, 10.69], [3.56, 4.1, 10.65], [0.7, 2.03, 10.65], [0.01, 1.02, 12.43], [2.87, 5.11, 12.43], [3.57, 1.02, 12.43], [0.7, 5.11, 12.43], [0.01, 4.09, 14.2], [2.87, 2.04, 14.2], [3.57, 4.09, 14.2], [0.7, 2.04, 14.2], [0.01, 1.02, 15.97], [2.87, 5.11, 15.97], [3.57, 1.02, 15.97], [0.7, 5.11, 15.97], [0.01, 4.09, 17.74], [2.87, 2.04, 17.74], [3.57, 4.09, 17.74], [0.7, 2.04, 17.74], [0.01, 1.02, 19.51], [2.87, 5.11, 19.51], [3.57, 1.02, 19.51], [0.7, 5.11, 19.51], [0.01, 4.09, 21.28], [2.87, 2.04, 21.28], [3.57, 4.09, 21.28], [0.7, 2.04, 21.28], [0.01, 1.02, 23.05], [2.87, 5.11, 23.05], [3.57, 1.02, 23.05], [0.7, 5.11, 23.05], [5.73, 4.05, 24.77], [2.86, 2.05, 24.81], [3.57, 4.08, 24.79], [0.69, 2.0, 24.9], [0.01, 0.99, 26.78], [2.89, 5.14, 26.54], [3.57, 1.04, 26.58], [0.74, 5.13, 26.47], [0.14, 3.94, 28.12], [2.77, 2.05, 28.28], [3.68, 4.04, 28.19], [0.28, 0.66, 29.16], [2.72, 2.17, 43.31], [3.29, 4.01, 41.43], [2.72, 2.17, 39.56], [3.29, 4.01, 37.69], [2.72, 2.17, 35.82], [3.31, 3.98, 33.93], [2.74, 2.17, 31.97], [3.23, 4.4, 29.97], [3.86, 5.85, 43.31], [4.44, 1.56, 41.43], [3.86, 5.85, 39.56], [4.44, 1.56, 37.69], [3.86, 5.85, 35.82], [4.38, 1.62, 33.95], [3.86, 5.85, 32.09], [4.55, 1.37, 30.23], [0.43, 0.94, 43.31], [1.0, 2.78, 41.43], [0.43, 0.94, 39.56], [1.0, 2.78, 37.69], [0.43, 0.94, 35.82], [1.0, 2.85, 33.92], [0.44, 0.96, 32.27], [0.97, 2.62, 30.18], [1.57, 4.62, 43.31], [2.15, 0.33, 41.43], [1.57, 4.62, 39.56], [2.15, 0.33, 37.69], [1.57, 4.62, 35.82], [2.19, 0.31, 33.95], [1.6, 4.6, 32.04], [2.02, 0.36, 30.21], [5.01, 3.4, 43.31], [5.58, 5.24, 41.43], [5.01, 3.4, 39.56], [5.58, 5.24, 37.69], [5.01, 3.4, 35.82], [5.57, 5.17, 33.95], [5.0, 3.41, 31.96], [5.64, 5.32, 30.29]], "largest_force_eV_per_A": 0.065}, "notes_on_the_results": {"warnings": ["r²SCAN all but closes InN's gap, so its edges are less sure.", "The Fermi level has reached r²SCAN's own conduction band, whose carriers hold it back, so the barriers are less sure. The edges are read just behind the relaxed atoms.", "A negative barrier's size isn't reliable, since the edges were corrected after the charge had settled, and the k-mesh misses the band's extremum. It means that there is little or no barrier, and that the other is about the gap.", "The joined cell has rearranged, moving an atom of N in InN by 1.7 Å, and another search could end elsewhere.", "The crystals have begun to react or mix, and the values include that. These atoms have lost at least half of their shortest bonds to their own crystal, and are bonded to the other: 1 N of InN (from In to Co)."]}, "run_times": ["structure search with the learned potential PET-MAD and D3 (92 atoms): 173 s on 16 vCPUs (AMD EPYC).", "r²SCAN+rVV10 potentials and edges of a bulk crystal in our DFT code (4 atoms): 4 s on 16 vCPUs (AMD EPYC).", "HSE06 band edges of a bulk crystal in our DFT code (4 atoms): 6 s on 16 vCPUs (AMD EPYC).", "r²SCAN+rVV10 relaxation of a slab in our DFT code, 6 runs (40 to 92 atoms): 62 to 4,498 s each on 16 vCPUs (Intel Xeon).", "r²SCAN+rVV10 single point of a slab in our DFT code, 2 runs (92 atoms): 985 to 1,873 s each on 60 vCPUs (Intel Xeon).", "r²SCAN+rVV10 single point of a slab in our DFT code, 3 runs (40 to 52 atoms): 79 to 670 s each on 16 vCPUs (AMD EPYC, Intel Xeon)."]}